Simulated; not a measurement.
{"material": "R32 Ni₃S₂(21-31) on Cmc2₁ Si₂N₂O(110)", "family": "metals on semiconductors and insulators", "design": {"substrate": "Si2N2O", "film": "Ni3S2", "fit": 1}, "method": "One abrupt interface between two stoichiometric slabs in vacuum, at 0 K, with the film strained to the substrate. Indices are on the axes of each space group's standard setting. Each crystal was relaxed beforehand in r²SCAN+rVV10 in VASP. The learned potential PET-MAD ranked its faces and endings, and with D3 chose the arrangement, and but for magnetic metals and some other magnets set the film's thinning and inner displacements and each slab's far face, which DFT holds as they are. r²SCAN+rVV10 in our DFT code (PAW, 480 eV, dipole correction) relaxed up to 6 Å on each side of the interface, and the same atoms of each slab alone, for up to three pairs of endings. The values are those of the pair with the highest work of separation less the cost of its two cuts, which is the potential's less what the bare slabs gain in DFT. Band edges are those of the unstrained bulk crystals in HSE06, plus any spin–orbit shift from r²SCAN in VASP, lined up by the atoms' potentials in each slab's middle, and followed to the interface along any field there.", "check_against_measurements": {"summary": "The barriers were compared with published measurements on 249 pairs, whatever face was measured and with a pair's two barriers related by its measured gap, and were 0.45 eV off for electrons and 0.53 for holes (root mean square), with the largest misses on wide gaps. Their differences between two substrates under one metal beat predicting none, though for electrons only narrowly without the gaps of over 5 eV, but those between two metals on one substrate didn't: they were 0.44 eV off against 0.38, though 70% of those measured at 0.2 eV or more had the right sign. The works were compared with those of 62 pairs, mostly from liquid drops on ceramics or glass and then raised by 28% (the median by which the solid metals' calculated surface energies exceed their liquids' measured surface tensions), and were 0.76 J/m² too high on average, most of all on nitrides, SiC and diamond, and their differences were worse than predicting none (1.04 against 0.54 J/m²). The dipole is unchecked. Where two metals' barriers were calculated to differ by 0.65 eV or more, the measured difference was typically a third of that, so a ranking of metals is the calculation's, and may not hold in real contacts. The 25 electron barriers that were calculated at 0.6 eV or less, with 1.5 eV or more for holes, were 0.5 eV too low on average. About a fifth of the library was added after this comparison: most of its magnets, ordered alloys and semimetals, every crystal of over 24 atoms, and those with Pr, Nd or a noble gas. Eleven electron barriers with those metals, seven of them Cr's, were then 0.77 eV off, or 0.43 without Cr on BN, which was 2.2 eV too low. Three more were stopped unfinished.", "properties": {"electron barrier": {"bar": "missed, with an error in a change of substrate of 0.63 eV, against a bar of 0.40 and 1.31 for predicting no change", "least_change_taken_as_resolved": "0.65 eV"}, "hole barrier": {"bar": "missed, with an error in a change of substrate of 0.80 eV, against a bar of 0.40 and 1.71 for predicting no change", "least_change_taken_as_resolved": "0.8 eV"}}, "failed": {"a barrier's change between two metals on one substrate": "an error of 0.44 eV, against a bar of 0.40 and 0.38 for predicting no change", "work of separation": "an error in a change of 1.04 J/m², against a bar of 0.45 and 0.54 for predicting no change"}}, "known_limit": "Against measurements of liquid metals on crystals with a gap, this method's works of separation did worse than predicting no change. They are those of ideal, clean faces, and can be many times the measured ones, above all on diamond, SiC and nitrides.", "warnings": ["Nothing tests how far the two crystals would react in time, or whether this interface could be grown. Other faces, endings or oxygen contents can give very different values."], "caution": "Some of these results are doubtful; see the notes after them.", "substrate": {"formula": "Si2N2O", "space_group": "Cmc2_1", "lattice_lengths_A": [8.874, 5.489, 4.849], "face": "(110)", "cells_in_the_ending": 1, "outer_planes_before_relaxing": "SiN, O at 0.6 Å, N at 1.2 Å, Si₂ at 1.6 Å", "on_the_relaxed_bare_face": "each element's outermost atom lies at a depth of 0.0 Å for N, 0.4 Å for Si and 0.5 Å for O", "hse06_gap_eV": 6.65, "r2scan_rvv10_gap_without_spin_orbit_coupling_eV": 5.54, "spin_orbit_coupling_included": false, "bare_ionisation_energy_eV": 7.83, "bare_electron_affinity_eV": 1.18}, "film": {"formula": "Ni3S2", "space_group": "R32", "lattice_lengths_A": [5.659, 5.659, 7.032], "face": "(21-31)", "cells_in_the_ending": 1, "outer_planes_before_relaxing": "S, Ni₂S at 0.9 Å, Ni at 1.4 Å, S at 1.8 Å", "on_the_relaxed_bare_face": "each element's outermost atom lies at a depth of 0.0 Å for S and 0.9 Å for Ni", "note": "The lattice lengths are the unstrained crystal's, and the bare levels the strained film's.", "bare_work_function_eV": 5.29}, "fit": "3 cells of Ni₃S₂(21-31) on 4 of Si₂N₂O(110), with [01-1-4] along [001], in 101.2 Å² and 265 atoms; the film is strained by −2.3% and −4.9% in the plane and +3.7% along its normal", "values": {"electron_barrier_eV": 4.54, "hole_barrier_eV": 2.11, "work_of_separation_J_per_m2": 0.7, "shortest_distance_across_A": 1.71, "interface_dipole_eV": -0.42}, "standard_errors": {}, "definitions": {"electron_barrier_eV": "The substrate's conduction edge less the Fermi level.", "hole_barrier_eV": "The Fermi level less the substrate's valence edge.", "work_of_separation_J_per_m2": "The energy to part the interface into two relaxed slabs, with the film still strained.", "shortest_distance_across_A": "The shortest distance between an atom of the substrate and one of the film.", "interface_dipole_eV": "How far joining raises the film's levels against the substrate's, from where a common vacuum level puts them."}, "search": ["the learned potential PET-MAD, with D3's dispersion, relaxed 32 placings, and has a work of separation of 0.84 J/m² for this one", "Si₂N₂O ends, before relaxing and in one cell of its face, in SiN, O at 0.6 Å, N at 1.2 Å, Si₂ at 1.6 Å", "Ni₃S₂ ends, before relaxing and in one cell of its face, in S, Ni₂S at 0.9 Å, Ni at 1.4 Å, S at 1.8 Å", "Ni₃S₂ is chiral, and the search may have laid it in either hand"], "other_endings": [], "bonding": "shortest distance across 1.71 Å (S–N, the film's atom first); contacts within 1.17 times their covalent radii and 0.7 Å of both atoms' shortest: S–N 1.0 per nm² at 1.71 Å, Ni–N 1.0 per nm² at 1.90 Å, S–Si 2.0 per nm² at 2.20–2.22 Å, Ni–Si 1.0 per nm² at 2.26 Å", "structure": {"cell_A": [[-9.698, 0.0, 0.0], [-4.849, -10.435, 0.0], [0.0, 0.0, 44.8]], "symbols": "N Si O N Si Si N O Si N N Si O N Si Si N O Si N N Si O N Si Si N O Si N N Si O N Si Si N O Si N N Si O N Si Si N O Si N N Si O N Si Si N O Si N N Si O N Si Si N O Si N N Si O N Si Si N O Si N N Si O N Si Si N O Si N N Si O N Si Si N O Si N N Si O N Si Si N O Si N N Si O N Si Si N O Si N N Si O N Si Si N O Si N N Si O N Si Si N O Si N N Si O N Si Si N O Si N N Si O N Si Si N O Si N Ni Ni S Ni S Ni Ni S Ni S Ni Ni S Ni S Ni Ni S Ni S Ni Ni S Ni S Ni Ni S Ni S Ni Ni S Ni S Ni Ni S Ni S Ni Ni S Ni S Ni Ni S Ni S Ni Ni S Ni S Ni Ni S Ni S Ni Ni S Ni S Ni Ni S Ni S Ni Ni S Ni S Ni Ni S Ni S Ni Ni S Ni S Ni Ni S Ni S Ni Ni S Ni S Ni Ni S Ni S Ni Ni S Ni S", "substrate_atoms": 160, "positions_from_the_learned_potential_A": [[-8.97, -2.96, 6.71], [-7.47, -2.6, 7.13], [-6.88, -1.11, 7.24], [-6.52, -3.76, 7.87], [-4.82, -3.53, 8.11], [-12.12, -10.43, 8.39], [-8.95, -5.03, 8.68], [-9.48, -2.45, 9.35], [-4.85, -0.9, 9.8], [-6.53, -0.51, 9.86], [-8.95, -0.71, 11.34], [-7.28, -0.34, 11.4], [-7.02, -4.04, 11.93], [-6.52, -1.44, 12.49], [-4.85, -1.21, 12.81], [-7.27, -2.89, 13.05], [-8.95, -2.66, 13.36], [-9.44, -0.06, 13.92], [-4.85, -3.76, 14.46], [-6.52, -3.38, 14.52], [-8.95, -3.61, 16.0], [-7.27, -3.23, 16.06], [-7.02, -1.71, 16.6], [-6.52, -4.33, 17.16], [-4.85, -4.1, 17.48], [-7.27, -0.56, 17.71], [-8.95, -0.33, 18.03], [-9.44, -2.95, 18.59], [-4.85, -1.44, 19.14], [-6.53, -1.04, 19.2], [-8.95, -1.25, 20.69], [-7.26, -0.88, 20.76], [-7.05, -4.58, 21.25], [-6.52, -1.99, 21.87], [-4.85, -1.75, 22.17], [-7.24, -3.46, 22.43], [-8.92, -3.19, 22.73], [-9.31, -0.6, 23.33], [-4.89, -4.38, 23.69], [-6.51, -4.01, 23.87], [-4.12, -2.96, 6.71], [-2.62, -2.6, 7.13], [-2.03, -1.11, 7.24], [-11.37, -3.76, 7.87], [-9.67, -3.53, 8.11], [-7.27, -10.43, 8.39], [-4.1, -5.03, 8.68], [-4.63, -2.45, 9.35], [-9.7, -0.9, 9.8], [-1.68, -0.51, 9.86], [-4.1, -0.71, 11.34], [-2.43, -0.34, 11.4], [-2.17, -4.04, 11.93], [-1.68, -1.44, 12.49], [-9.7, -1.21, 12.81], [-2.43, -2.89, 13.05], [-4.1, -2.66, 13.36], [-4.59, -0.06, 13.92], [-9.7, -3.76, 14.46], [-1.68, -3.38, 14.52], [-4.1, -3.61, 16.0], [-2.43, -3.23, 16.06], [-2.17, -1.71, 16.6], [-11.37, -4.33, 17.16], [-9.7, -4.1, 17.48], [-2.43, -0.56, 17.71], [-4.1, -0.33, 18.03], [-4.59, -2.95, 18.59], [-9.7, -1.43, 19.14], [-1.67, -1.07, 19.18], [-4.1, -1.31, 20.68], [-2.43, -0.88, 20.73], [-2.29, -4.5, 21.15], [-1.67, -1.94, 21.86], [-9.69, -1.71, 22.2], [-2.43, -3.42, 22.41], [-4.1, -3.17, 22.78], [-4.58, -0.55, 23.24], [-9.87, -4.38, 23.44], [-11.4, -4.04, 23.77], [-8.97, -8.18, 6.71], [-7.47, -7.81, 7.13], [-6.88, -6.33, 7.24], [-6.52, -8.97, 7.87], [-4.82, -8.75, 8.11], [-7.27, -5.21, 8.39], [-8.95, -10.25, 8.68], [-9.48, -7.67, 9.35], [-4.85, -6.12, 9.8], [-6.53, -5.72, 9.86], [-8.95, -5.93, 11.34], [-7.28, -5.56, 11.4], [-7.02, -9.26, 11.93], [-6.52, -6.66, 12.49], [-4.85, -6.43, 12.81], [-7.27, -8.11, 13.05], [-8.95, -7.88, 13.36], [-9.44, -5.28, 13.92], [-4.85, -8.98, 14.46], [-6.52, -8.59, 14.52], [-8.95, -8.83, 16.0], [-7.27, -8.44, 16.06], [-7.02, -6.93, 16.6], [-6.52, -9.55, 17.16], [-4.85, -9.32, 17.48], [-7.27, -5.78, 17.71], [-8.95, -5.55, 18.03], [-9.44, -8.16, 18.59], [-4.85, -6.65, 19.11], [-6.52, -6.25, 19.18], [-8.95, -6.47, 20.64], [-7.27, -6.1, 20.72], [-7.1, -9.76, 21.14], [-6.52, -7.23, 21.78], [-4.86, -7.04, 22.07], [-7.24, -8.69, 22.39], [-8.94, -8.42, 22.66], [-9.28, -5.85, 23.24], [-4.94, -9.52, 23.78], [-6.55, -9.24, 23.78], [-4.12, -8.18, 6.71], [-12.32, -7.81, 7.13], [-11.73, -6.33, 7.24], [-11.37, -8.97, 7.87], [-9.67, -8.75, 8.11], [-2.42, -5.21, 8.39], [-13.8, -10.25, 8.68], [-4.63, -7.67, 9.35], [-9.7, -6.12, 9.8], [-11.38, -5.72, 9.86], [-4.1, -5.93, 11.34], [-12.13, -5.56, 11.4], [-11.87, -9.26, 11.93], [-11.37, -6.66, 12.49], [-9.7, -6.43, 12.81], [-12.12, -8.11, 13.05], [-4.1, -7.88, 13.36], [-4.59, -5.28, 13.92], [-9.7, -8.98, 14.46], [-11.37, -8.59, 14.52], [-13.8, -8.83, 16.0], [-12.12, -8.44, 16.06], [-11.87, -6.93, 16.6], [-11.37, -9.55, 17.16], [-9.7, -9.32, 17.48], [-12.12, -5.78, 17.71], [-4.1, -5.55, 18.03], [-4.59, -8.16, 18.59], [-9.7, -6.65, 19.12], [-11.37, -6.26, 19.18], [-4.08, -6.54, 20.62], [-12.14, -6.05, 20.71], [-11.82, -9.8, 21.31], [-11.36, -7.14, 21.83], [-9.67, -6.99, 22.11], [-12.12, -8.61, 22.36], [-4.08, -8.44, 22.68], [-4.56, -5.82, 23.07], [-9.64, -9.48, 23.78], [-11.32, -9.02, 23.85], [-5.82, -1.83, 37.3], [-8.02, -0.76, 37.55], [-10.98, -10.29, 38.09], [-9.79, -1.49, 36.1], [-8.11, -2.84, 36.97], [-2.12, -4.33, 36.03], [-10.68, -10.17, 35.82], [-2.07, -2.21, 35.67], [-13.11, -10.07, 35.36], [-5.39, -1.56, 34.64], [-8.7, -2.98, 34.2], [-1.03, -1.83, 33.76], [-8.66, -0.89, 33.68], [-3.42, -1.85, 33.77], [-10.31, -3.74, 32.77], [-5.44, -1.6, 32.37], [-7.49, -0.44, 31.89], [-10.28, -9.93, 31.86], [-0.21, -0.41, 31.88], [-7.08, -2.33, 30.98], [-10.31, -3.68, 30.49], [-2.67, -2.53, 30.03], [-10.32, -1.58, 30.0], [-11.56, -9.43, 30.04], [-2.21, -4.41, 29.03], [-7.17, -2.36, 28.76], [-9.14, -1.17, 28.11], [-7.15, -0.25, 28.31], [-1.89, -1.14, 28.14], [-8.53, -3.0, 27.1], [-2.26, -4.28, 26.72], [-10.92, -10.18, 26.54], [-2.4, -2.17, 26.26], [-4.24, -9.02, 25.87], [-5.79, -1.7, 25.74], [-12.29, -8.78, 37.3], [-4.78, -7.72, 37.55], [-12.59, -6.81, 38.09], [-6.56, -8.45, 36.1], [-4.87, -9.8, 36.97], [-3.74, -0.85, 36.03], [-12.3, -6.69, 35.82], [-8.54, -9.16, 35.67], [-5.03, -6.59, 35.36], [-11.85, -8.52, 34.64], [-5.47, -9.93, 34.2], [-7.49, -8.79, 33.76], [-5.43, -7.85, 33.68], [-9.88, -8.81, 33.77], [-2.23, -0.26, 32.77], [-11.9, -8.56, 32.37], [-4.26, -7.4, 31.89], [-11.9, -6.45, 31.86], [-6.67, -7.37, 31.88], [-13.55, -9.29, 30.92], [-2.25, -0.21, 30.5], [-9.14, -9.45, 30.03], [-7.09, -8.53, 30.0], [-3.44, -5.97, 30.02], [-3.88, -0.91, 29.06], [-13.58, -9.26, 28.61], [-5.93, -8.13, 28.16], [-3.84, -7.16, 28.16], [-8.33, -7.98, 28.2], [-5.49, -10.03, 27.24], [-3.96, -0.8, 26.82], [-12.35, -6.66, 26.11], [-8.91, -9.28, 25.82], [-5.1, -6.71, 26.39], [-11.96, -8.67, 25.4], [-4.21, -5.3, 37.3], [-6.4, -4.24, 37.55], [-4.51, -3.34, 38.09], [-8.17, -4.97, 36.1], [-6.49, -6.32, 36.97], [-10.2, -7.81, 36.03], [-4.22, -3.22, 35.82], [-10.15, -5.68, 35.67], [-6.65, -3.11, 35.36], [-3.77, -5.04, 34.64], [-7.08, -6.46, 34.2], [-9.11, -5.31, 33.76], [-7.04, -4.37, 33.68], [-11.5, -5.33, 33.77], [-8.7, -7.22, 32.77], [-3.82, -5.08, 32.37], [-5.87, -3.92, 31.89], [-3.82, -2.97, 31.86], [-8.29, -3.89, 31.88], [-5.45, -5.82, 30.94], [-8.7, -7.13, 30.55], [-10.73, -6.0, 30.0], [-8.69, -5.04, 29.98], [-5.08, -2.47, 30.07], [-10.34, -7.89, 28.99], [-5.51, -5.84, 28.72], [-7.49, -4.64, 28.08], [-5.51, -3.72, 28.36], [-9.92, -4.53, 28.09], [-7.08, -6.54, 27.16], [-10.3, -7.81, 26.71], [-4.41, -3.1, 26.59], [-10.36, -5.69, 26.26], [-7.21, -3.24, 25.45], [-4.07, -4.99, 25.65]], "relaxed_positions_A": [[-8.97, -2.96, 6.71], [-7.47, -2.6, 7.13], [-6.88, -1.11, 7.24], [-6.52, -3.76, 7.87], [-4.82, -3.53, 8.11], [-12.12, -10.43, 8.39], [-8.95, -5.03, 8.68], [-9.48, -2.45, 9.35], [-4.85, -0.9, 9.8], [-6.53, -0.51, 9.86], [-8.95, -0.71, 11.34], [-7.28, -0.34, 11.4], [-7.02, -4.04, 11.93], [-6.52, -1.44, 12.49], [-4.85, -1.21, 12.81], [-7.27, -2.89, 13.05], [-8.95, -2.66, 13.36], [-9.44, -0.06, 13.92], [-4.85, -3.76, 14.46], [-6.52, -3.38, 14.52], [-8.95, -3.61, 16.0], [-7.27, -3.23, 16.06], [-7.02, -1.71, 16.6], [-6.52, -4.33, 17.16], [-4.85, -4.1, 17.48], [-7.27, -0.56, 17.71], [-8.95, -0.33, 18.03], [-9.44, -2.95, 18.59], [-4.85, -1.44, 19.14], [-6.53, -1.04, 19.21], [-8.94, -1.25, 20.69], [-7.26, -0.88, 20.76], [-7.03, -4.57, 21.25], [-6.52, -1.98, 21.88], [-4.85, -1.74, 22.18], [-7.23, -3.46, 22.44], [-8.92, -3.19, 22.72], [-9.29, -0.62, 23.34], [-4.89, -4.39, 23.68], [-6.52, -4.02, 23.88], [-4.12, -2.96, 6.71], [-2.62, -2.6, 7.13], [-2.03, -1.11, 7.24], [-11.37, -3.76, 7.87], [-9.67, -3.53, 8.11], [-7.27, -10.43, 8.39], [-4.1, -5.03, 8.68], [-4.63, -2.45, 9.35], [-9.7, -0.9, 9.8], [-1.68, -0.51, 9.86], [-4.1, -0.71, 11.34], [-2.43, -0.34, 11.4], [-2.17, -4.04, 11.93], [-1.68, -1.44, 12.49], [-9.7, -1.21, 12.81], [-2.43, -2.89, 13.05], [-4.1, -2.66, 13.36], [-4.59, -0.06, 13.92], [-9.7, -3.76, 14.46], [-1.68, -3.38, 14.52], [-4.1, -3.61, 16.0], [-2.43, -3.23, 16.06], [-2.17, -1.71, 16.6], [-11.37, -4.33, 17.16], [-9.7, -4.1, 17.48], [-2.43, -0.56, 17.71], [-4.1, -0.33, 18.03], [-4.59, -2.95, 18.59], [-9.7, -1.43, 19.14], [-1.68, -1.06, 19.19], [-4.1, -1.3, 20.68], [-2.43, -0.87, 20.73], [-2.3, -4.49, 21.15], [-1.67, -1.94, 21.87], [-9.69, -1.72, 22.19], [-2.43, -3.42, 22.41], [-4.1, -3.16, 22.78], [-4.55, -0.54, 23.25], [-9.87, -4.38, 23.44], [-11.4, -4.06, 23.77], [-8.97, -8.18, 6.71], [-7.47, -7.81, 7.13], [-6.88, -6.33, 7.24], [-6.52, -8.97, 7.87], [-4.82, -8.75, 8.11], [-7.27, -5.21, 8.39], [-8.95, -10.25, 8.68], [-9.48, -7.67, 9.35], [-4.85, -6.12, 9.8], [-6.53, -5.72, 9.86], [-8.95, -5.93, 11.34], [-7.28, -5.56, 11.4], [-7.02, -9.26, 11.93], [-6.52, -6.66, 12.49], [-4.85, -6.43, 12.81], [-7.27, -8.11, 13.05], [-8.95, -7.88, 13.36], [-9.44, -5.28, 13.92], [-4.85, -8.98, 14.46], [-6.52, -8.59, 14.52], [-8.95, -8.83, 16.0], [-7.27, -8.44, 16.06], [-7.02, -6.93, 16.6], [-6.52, -9.55, 17.16], [-4.85, -9.32, 17.48], [-7.27, -5.78, 17.71], [-8.95, -5.55, 18.03], [-9.44, -8.16, 18.59], [-4.85, -6.65, 19.1], [-6.52, -6.26, 19.18], [-8.95, -6.47, 20.65], [-7.27, -6.09, 20.73], [-7.1, -9.75, 21.15], [-6.53, -7.22, 21.8], [-4.86, -7.03, 22.07], [-7.25, -8.68, 22.39], [-8.94, -8.41, 22.68], [-9.27, -5.85, 23.25], [-4.95, -9.55, 23.72], [-6.56, -9.26, 23.79], [-4.12, -8.18, 6.71], [-12.32, -7.81, 7.13], [-11.73, -6.33, 7.24], [-11.37, -8.97, 7.87], [-9.67, -8.75, 8.11], [-2.42, -5.21, 8.39], [-13.8, -10.25, 8.68], [-4.63, -7.67, 9.35], [-9.7, -6.12, 9.8], [-11.38, -5.72, 9.86], [-4.1, -5.93, 11.34], [-12.13, -5.56, 11.4], [-11.87, -9.26, 11.93], [-11.37, -6.66, 12.49], [-9.7, -6.43, 12.81], [-12.12, -8.11, 13.05], [-4.1, -7.88, 13.36], [-4.59, -5.28, 13.92], [-9.7, -8.98, 14.46], [-11.37, -8.59, 14.52], [-13.8, -8.83, 16.0], [-12.12, -8.44, 16.06], [-11.87, -6.93, 16.6], [-11.37, -9.55, 17.16], [-9.7, -9.32, 17.48], [-12.12, -5.78, 17.71], [-4.1, -5.55, 18.03], [-4.59, -8.16, 18.59], [-9.7, -6.65, 19.12], [-11.37, -6.26, 19.19], [-4.08, -6.54, 20.62], [-12.14, -6.05, 20.71], [-11.8, -9.8, 21.31], [-11.37, -7.13, 21.84], [-9.67, -6.98, 22.12], [-12.12, -8.6, 22.36], [-4.09, -8.45, 22.67], [-4.53, -5.84, 23.1], [-9.64, -9.48, 23.79], [-11.33, -9.02, 23.87], [-5.86, -1.83, 37.32], [-8.05, -0.76, 37.58], [-11.01, -10.29, 38.11], [-9.82, -1.49, 36.12], [-8.14, -2.84, 37.0], [-2.15, -4.33, 36.05], [-10.72, -10.17, 35.84], [-2.11, -2.21, 35.69], [-13.14, -10.07, 35.39], [-5.42, -1.56, 34.66], [-8.73, -2.98, 34.22], [-1.06, -1.83, 33.78], [-8.69, -0.89, 33.7], [-3.45, -1.85, 33.79], [-10.35, -3.74, 32.79], [-5.47, -1.6, 32.39], [-7.52, -0.44, 31.91], [-10.32, -9.93, 31.89], [-0.24, -0.41, 31.9], [-7.12, -2.33, 30.99], [-10.34, -3.69, 30.52], [-2.7, -2.52, 30.05], [-10.33, -1.58, 30.0], [-11.58, -9.43, 30.07], [-2.25, -4.41, 29.05], [-7.16, -2.36, 28.77], [-9.13, -1.18, 28.14], [-7.14, -0.25, 28.31], [-1.88, -1.09, 28.16], [-8.53, -3.01, 27.12], [-2.26, -4.29, 26.73], [-10.9, -10.2, 26.54], [-2.38, -2.17, 26.29], [-4.36, -8.84, 25.78], [-5.76, -1.7, 25.69], [-12.32, -8.78, 37.32], [-4.82, -7.72, 37.58], [-12.62, -6.81, 38.11], [-6.59, -8.45, 36.12], [-4.91, -9.8, 37.0], [-3.77, -0.85, 36.05], [-12.33, -6.7, 35.84], [-8.57, -9.16, 35.69], [-5.06, -6.59, 35.39], [-11.89, -8.52, 34.66], [-5.5, -9.93, 34.22], [-7.53, -8.79, 33.78], [-5.46, -7.85, 33.7], [-9.92, -8.81, 33.79], [-2.26, -0.26, 32.79], [-11.94, -8.56, 32.39], [-4.29, -7.4, 31.91], [-11.93, -6.45, 31.89], [-6.7, -7.37, 31.9], [-13.58, -9.29, 30.94], [-2.25, -0.2, 30.52], [-9.16, -9.45, 30.06], [-7.11, -8.53, 29.99], [-3.47, -5.98, 30.03], [-3.89, -0.9, 29.08], [-13.56, -9.26, 28.63], [-5.95, -8.15, 28.14], [-3.86, -7.16, 28.17], [-8.36, -8.01, 28.17], [-5.42, -10.04, 27.2], [-3.94, -0.8, 26.86], [-12.39, -6.68, 26.14], [-8.91, -9.27, 25.86], [-5.13, -6.64, 26.45], [-12.02, -8.74, 25.41], [-4.24, -5.3, 37.32], [-6.43, -4.24, 37.58], [-4.54, -3.34, 38.11], [-8.21, -4.97, 36.12], [-6.52, -6.32, 37.0], [-10.23, -7.81, 36.05], [-4.25, -3.22, 35.84], [-10.19, -5.68, 35.69], [-6.68, -3.11, 35.39], [-3.8, -5.04, 34.66], [-7.12, -6.46, 34.22], [-9.14, -5.31, 33.78], [-7.08, -4.37, 33.7], [-11.53, -5.33, 33.79], [-8.73, -7.22, 32.79], [-3.86, -5.08, 32.39], [-5.91, -3.92, 31.91], [-3.85, -2.97, 31.89], [-8.32, -3.89, 31.9], [-5.48, -5.82, 30.97], [-8.72, -7.14, 30.56], [-10.77, -6.01, 30.03], [-8.73, -5.05, 30.0], [-5.11, -2.48, 30.08], [-10.35, -7.9, 29.02], [-5.53, -5.83, 28.76], [-7.53, -4.65, 28.15], [-5.52, -3.71, 28.34], [-9.95, -4.54, 28.12], [-7.11, -6.53, 27.18], [-10.36, -7.85, 26.73], [-4.39, -3.09, 26.59], [-10.37, -5.72, 26.3], [-7.17, -3.26, 25.5], [-4.07, -4.99, 25.66]], "largest_force_eV_per_A": 0.065}, "notes_on_the_results": {"warnings": ["The joined cell has rearranged, moving an atom of Ni in Ni₃S₂ by 1.7 Å, and another search could end elsewhere.", "The crystals have begun to react or mix, and the values include that. These atoms have lost at least half of their shortest bonds to their own crystal, and are bonded to the other: 1 Ni of Ni₃S₂ (from Ni to N)."]}, "run_times": ["structure search with the learned potential PET-MAD and D3 (265 atoms): 1,043 s on 16 vCPUs (AMD EPYC).", "r²SCAN+rVV10 potentials and edges of a bulk crystal in our DFT code (10 atoms): 12 s on 16 vCPUs (AMD EPYC).", "HSE06 band edges of a bulk crystal in our DFT code (10 atoms): 7 s on 16 vCPUs (AMD EPYC).", "r²SCAN+rVV10 relaxation of a slab in our DFT code, 3 runs (105 to 265 atoms): 55 to 553 s each on 16 vCPUs (AMD EPYC).", "r²SCAN+rVV10 single point of a slab in our DFT code (265 atoms): 506 s on 60 vCPUs (AMD EPYC).", "r²SCAN+rVV10 single point of a slab in our DFT code, 2 runs (105 to 160 atoms): 113 to 293 s each on 16 vCPUs (AMD EPYC, Intel Xeon)."]}